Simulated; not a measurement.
{"property": "ideal shear strength", "host": "Ge", "host_structure": "hexagonal-diamond", "load": "shear on (1 0 -1 0) along [-1 2 -1 0]", "series": ["Ideal strengths of hexagonal-diamond Ge", "The ideal strength of hexagonal-diamond crystals in shear on (1 0 -1 0) along [-1 2 -1 0]"], "definition": "The crystal's (1 0 -1 0) planes, whose normal is z, are sheared evenly towards [-1 2 -1 0], which is x, with its atoms and the other five stresses relaxed. The ideal strength is the first peak of the true stress against the engineering strain, along a path that keeps the cell's periodicity and the symmetry that the load leaves. It is an upper bound for a crystal with no defects, and real ones usually fail far below it.", "method": "r²SCAN, PBEsol and RPBE each relaxed the crystal and followed its own path, in VASP 6.6.1 (a patched build), in a cell of 4 atoms with 1,152 k-points and Gaussian smearing of 0.1 eV. All values are from plane waves to 600 eV and the PAW dataset Ge_d_GW. Stresses were corrected for the basis's Pulay stress. An optimiser of ours relaxed whatever the load's symmetry leaves free, until what was left should change the stress by about 1% or 0.02 GPa, though a point, even the peak, can be some 6% high where the crystal is about to give way. The highest point was then nudged, within that symmetry, and relaxed again more tightly. A fall of under 2% or 0.03 GPa isn't counted as a peak. The peak is the highest calculated point, so its strain can be off by half a step, and its stress can be about 2% low. HSE06 is a single point at r²SCAN's peak, on 81 k-points. Its stress is the slope of its energy along that path, with r²SCAN's change to the finer mesh added, so it only estimates its own peak. The runs had no spin, and at the highest stress a start from parallel moments found no lower state. r²SCAN's path was tested near its highest stress, and further back if it was unstable there. The test took the phonons by finite displacements (Phonopy), at the 8 wavevectors of a supercell of 32 atoms with 28 k-points, and long waves in every direction from the elastic constants under that stress. It misses instabilities at other wavevectors, and any that has healed by that strain. Wavevectors are in the conventional cell's reciprocal vectors. Gaps are those on the k-mesh. There is no spin–orbit coupling, zero-point motion or temperature.", "known_errors": "On the cases calculated so far, the main method missed its check against published measurements, most of them taken from abstracts or at second hand: a crystal's lowest limit in shear differed from the stress at an indenter's first pop-in by 38% (1.9 GPa) at the median of 22 crystals, and was the higher in 12, and the order was right in 83% of the pairs whose measurements differ by over 30%. In a sample of cases, a finer k-mesh with less smearing moved most peaks by under 1%, but several metals' by up to 7%. Where a curve pauses, the mesh can also decide whether that pause counts as the first peak, and so change the value severalfold. Single points in a second code, our DFT code, on the same structures gave most peak stresses within 2%, and all over 1 GPa within 6%. Where PBEsol's peak was estimated in the same way as HSE06's, as a test, it missed that functional's own by 1% at the median, but by over 10% in a few cases.", "peak_stress_GPa": {"r2SCAN": 7.63, "PBEsol": 5.8, "RPBE": 5.89, "HSE06": 8.33}, "agreement": "The methods span 2.53 GPa, or 37% of their mean size.", "strain_at_the_peak_percent": {"r2SCAN": 24.5, "PBEsol": 19.2, "RPBE": 21.0}, "how_the_path_ends": {"r2SCAN, PBEsol and RPBE": "The stress passes through a smooth peak."}, "earlier_instability": "In r²SCAN no tested phonon or long wave is clearly unstable at a strain of 17.5%, where the stress is 97% of its highest.", "peak_stress_over_modulus_under_this_load_r2SCAN": 0.135, "unstrained_crystal": {"space_group": "P6_3/mmc (194)", "conventional_cell_to_which_the_indices_refer": {"r2SCAN": {"a_ang": 4.0, "c_ang": 6.609, "gamma": 120.0}, "PBEsol": {"a_ang": 3.997, "c_ang": 6.593, "gamma": 120.0}, "RPBE": {"a_ang": 4.098, "c_ang": 6.754, "gamma": 120.0}}, "modulus_under_this_load_from_the_elastic_constants_r2SCAN_GPa": 56, "the_same_from_a_parabola_through_the_path's_first_three_points_r2SCAN_GPa": 56, "structure_r2SCAN": {"cell_ang": [[-2.0, 0.0, 3.464], [4.0, 0.0, 0.0], [0.0, 6.609, 0.0]], "atoms_ang": ["Ge 2.000 0.010 1.155", "Ge 0.000 3.314 2.309", "Ge 2.000 2.482 1.155", "Ge 0.000 5.787 2.309"]}}, "path_r2SCAN": {"columns": ["strain_percent", "stress_GPa", "energy_meV_per_atom", "volume_change_percent", "strain_along_z_percent", "the_Ge–Ge_bond_that_stretches_most_ang", "gap_eV"], "rows": ["0.0 | 0.0 | 0.0 | 0.0 | 0.0 | 2.455 | 0.08", "1.4 | 0.79 | 0.8 | 0.0 | 0.0 | 2.46 | 0.0", "3.5 | 1.99 | 4.9 | 0.0 | 0.1 | 2.469 | 0.06", "7.0 | 3.83 | 19.7 | 0.1 | 0.4 | 2.484 | 0.0", "10.5 | 5.3 | 42.7 | 0.1 | 0.8 | 2.496 | 0.0", "14.0 | 6.56 | 72.6 | 0.0 | 1.3 | 2.509 | 0.0", "17.5 | 7.39 | 108.0 | -0.1 | 1.9 | 2.52 | 0.0", "21.0 | 7.56 | 145.6 | -0.5 | 2.3 | 2.526 | 0.0", "24.5 | 7.63 | 183.4 | -0.9 | 2.5 | 2.532 | 0.0", "28.0 | 7.52 | 221.2 | -1.3 | 2.6 | 2.536 | 0.0", "31.5 | 6.64 | 258.5 | -2.2 | 3.1 | 2.543 | 0.0"]}, "tests_of_stability_r2SCAN": {"columns": ["strain_percent", "lowest_phonon", "stiffness_of_the_softest_long_wave_GPa"], "rows": ["17.5 | 1.39 THz at q = (0, 0, 0.5) | 6.1"]}, "path_PBEsol_strain_percent_and_stress_GPa": "0.0 0.0; 1.4 0.7; 3.5 1.72; 7.0 3.23; 10.5 4.43; 14.0 5.44; 17.5 5.8; 19.2 5.8; 21.0 5.8; 24.5 5.78; 28.0 5.47", "path_RPBE_strain_percent_and_stress_GPa": "0.0 0.0; 1.4 0.64; 3.5 1.57; 7.0 3.03; 10.5 4.28; 14.0 5.24; 17.5 5.87; 21.0 5.89; 24.5 5.8; 28.0 5.62", "at_the_highest_stress_r2SCAN": {"space_group": "P2_1/m (11)", "stresses_xx_yy_zz_yz_xz_xy_GPa_tension_positive": [-0.01, -0.01, 0.0, 0.0, 7.63, 0.0], "bonds_in_the_cell_with_their_lengths_unstrained_and_here_ang": ["4 Ge–Ge: 2.45 to 2.53", "2 Ge–Ge: 2.47 to 2.46", "2 Ge–Ge: 2.45 to 2.42"], "structure": {"cell_ang": [[-1.105, 0.0, 3.551], [3.907, 0.0, 0.0], [0.0, 6.544, 0.0]], "atoms_ang": ["Ge 2.342 0.003 1.132", "Ge 0.460 3.275 2.419", "Ge 2.342 2.464 1.132", "Ge 0.460 5.736 2.419"]}}, "gaps_there_on_HSE06's_mesh_eV": {"HSE06": 0.0, "r2SCAN": 0.0}, "run_times": ["r²SCAN relaxation of the crystal, in VASP (4 atoms): 521 s on 16 vCPUs (Intel Xeon).", "r²SCAN relaxations along the path, in VASP, 4 runs (4 atoms): 409 to 1,321 s each on 16 vCPUs (AMD EPYC).", "r²SCAN single point at the peak, and a trial of moments, in VASP (4 atoms): 566 s on 16 vCPUs (AMD EPYC).", "HSE06 single point at the peak, in VASP (4 atoms): 703 s on 32 vCPUs (AMD EPYC).", "r²SCAN single point at the peak, in VASP (4 atoms): 33 s on 16 vCPUs (AMD EPYC).", "r²SCAN phonons and stiffness of the unstrained crystal, in VASP (32 atoms): 9,203 s on 32 vCPUs (Intel Xeon).", "r²SCAN phonons and stiffness of the strained crystal, in VASP (32 atoms): 9,348 s on 32 vCPUs (AMD EPYC).", "PBEsol relaxation of the crystal, in VASP (4 atoms): 192 s on 16 vCPUs (AMD EPYC).", "PBEsol relaxations along the path, in VASP, 2 runs (4 atoms): 417 to 1,295 s each on 16 vCPUs (AMD EPYC).", "RPBE relaxation of the crystal, in VASP (4 atoms): 97 s on 16 vCPUs (AMD EPYC).", "RPBE relaxations along the path, in VASP, 2 runs (4 atoms): 700 to 1,328 s each on 16 vCPUs (AMD EPYC)."]}